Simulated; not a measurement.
{"formula": "NbV3Ru4", "space_group": "P4/mmm", "property": "altermagnetism and spin splitting", "method": {"name": "r²SCAN", "program": "dft", "known_error": "Its classing of a given order agreed with a second analysis for all 137 antiferromagnets in our tests, so it is as sure as the calculated order and structure."}, "notes": ["In the calculated order, spins are parallel out to 12.50 Å, and opposed in all of the V1–V1 pairs at 12.93 Å and in none at 13.18 Å. An element's sites are numbered as they come in the structure. The real crystal's pattern can be another.", "The remaining notes are on the crystal's structure and ground state.", "r²SCAN can give a metal moments that are too large, or that the real one lacks, and can choose the wrong order."], "caution": "The crystal's structure or ground state is in some doubt; see the notes after the results.", "values": {"is_altermagnet": false, "largest_spin_moment_within_a_sphere_μB": 0.6}, "structure": {"cell": {"a": 2.946, "c": 12.925}, "sites": [["Nb", "1a", 0, 0, 0], ["V", "1b", 0, 0, 0.5], ["V", "2g", 0, 0, 0.2595], ["Ru", "2h", 0.5, 0.5, 0.1554], ["Ru", "2h", 0.5, 0.5, 0.3829]], "relaxed_in": "r²SCAN", "starting_structure": "a guess, made by putting other elements into another crystal's structure, and relaxing or resizing it with learned potentials"}, "ground_state": {"method": "r²SCAN", "program": "dft", "energy_above_hull_meV_per_atom": 21, "magnetic_order": "antiferromagnetic", "kind_of_order_is_decided_in_this_method": false}, "notes_on_the_results": {"notes": ["It isn't an altermagnet, since a translation takes one spin's atoms to the other's, which makes the two spins' bands the same at every k-point. None of the orders that were searched is one.", "The remaining notes are on the crystal's structure and ground state.", "The magnetic order is undecided, since the lowest states are too close to rank with confidence."]}}